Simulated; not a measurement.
{"material": "Pm-3m SrZrO₃(100) on F-43m HfPdSn(100)", "family": "junctions of semiconductors and insulators", "design": {"substrate": "HfPdSn", "film": "SrZrO3 Pm-3m", "fit": 1}, "method": "One abrupt interface between two stoichiometric slabs in vacuum, at 0 K, with the film strained to the substrate. Indices are on the axes of each space group's standard setting. Each crystal was relaxed beforehand in r²SCAN+rVV10 in VASP. The learned potential PET-MAD ranked its faces and endings, and with D3 chose the arrangement, and but for magnetic metals and some other magnets set the film's thinning and inner displacements and each slab's far face, which DFT holds as they are. r²SCAN+rVV10 in our DFT code (PAW, 480 eV, dipole correction) relaxed up to 6 Å on each side of the interface, and the same atoms of each slab alone, for up to three pairs of endings. The values are those of the pair with the highest work of separation less the cost of its two cuts, which is the potential's less what the bare slabs gain in DFT. Band edges are those of the unstrained bulk crystals in HSE06, plus any spin–orbit shift from r²SCAN in VASP, lined up by the atoms' potentials in each slab's middle, and followed to the interface along any field there.", "check_against_measurements": {"summary": "The valence offsets were compared with published measurements on 103 pairs, whatever face was measured, and the conduction offsets on 40, many of them derived from measured gaps. They were 0.91 and 0.93 eV off (root mean square). Half of the valence offsets were within 0.38 eV, but 19 missed by over 1 eV, and the worst by 3.9 eV. Sorted afterwards, those with a face that is said to be made neutral by a partly filled plane, or with a warning of a field, did no better than predicting no change, and those with a gap of over 6 eV were about 1.2 eV off. The work and the dipole are unchecked. About a fifth of the library was added after this comparison: most of its magnets, ordered alloys and semimetals, every crystal of over 24 atoms, and those with Pr, Nd or a noble gas.", "properties": {"valence offset": {"bar": "missed, with a mean error in a change of 0.92 eV, against a bar of 0.35 and 1.76 for predicting no change", "least_change_taken_as_resolved": "0.95 eV"}, "conduction offset": {"bar": "missed, with a mean error in a change of 0.70 eV, against a bar of 0.35 and 1.42 for predicting no change", "least_change_taken_as_resolved": "0.95 eV"}}}, "known_limit": "Our DFT code often warns that a k-mesh, which is shifted off Γ, lacks the crystal's symmetry. For 107 bulk crystals with that warning, the HSE06 gaps were within 0.1 eV of VASP's. Its effect on the slabs is untested.", "warnings": ["Nothing tests how far the two crystals would react in time, or whether this interface could be grown. Other faces, endings or oxygen contents can give very different values."], "caution": "Some of these results are doubtful; see the notes after them.", "substrate": {"formula": "HfPdSn", "space_group": "F-43m", "lattice_lengths_A": [6.301, 6.301, 6.301], "face": "(100)", "cells_in_the_ending": 2, "outer_planes_before_relaxing": "Pd, Hf₂Sn₂ at 1.6 Å", "on_the_relaxed_bare_face": "each element's outermost atom lies at a depth of 0.0 Å for Pd, 1.2 Å for Sn and 1.4 Å for Hf", "hse06_gap_eV": 0.58, "r2scan_rvv10_gap_without_spin_orbit_coupling_eV": 0.48, "spin_orbit_coupling_included": true, "bare_ionisation_energy_eV": 4.46, "bare_electron_affinity_eV": 3.88}, "film": {"formula": "SrZrO3", "space_group": "Pm-3m", "lattice_lengths_A": [4.14, 4.14, 4.14], "face": "(100)", "cells_in_the_ending": 1, "outer_planes_before_relaxing": "ZrO₂, SrO at 2.1 Å", "on_the_relaxed_bare_face": "each element's outermost atom lies at a depth of 0.0 Å for O, 0.6 Å for Zr and 2.6 Å for Sr", "note": "The lattice lengths are the unstrained crystal's, and the bare levels the strained film's.", "hse06_gap_eV": 4.85, "r2scan_rvv10_gap_without_spin_orbit_coupling_eV": 3.9, "spin_orbit_coupling_included": true, "bare_ionisation_energy_eV": 6.08, "bare_electron_affinity_eV": 1.24}, "fit": "5 cells of SrZrO₃(100) on 4 of HfPdSn(100), with [02-1] along [01-1], in 79.4 Å² and 209 atoms; the film is strained by −3.7% and −3.7% in the plane and +2.1% along its normal", "values": {"valence_offset_eV": -3.27, "conduction_offset_eV": 1.0, "work_of_separation_J_per_m2": 1.57, "shortest_distance_across_A": 2.07, "interface_dipole_eV": -1.65, "alignment": "straddling (type I), with the lower conduction edge in HfPdSn and the higher valence edge in HfPdSn"}, "standard_errors": {}, "definitions": {"valence_offset_eV": "The film's valence edge less the substrate's.", "conduction_offset_eV": "The film's conduction edge less the substrate's.", "work_of_separation_J_per_m2": "The energy to part the interface into two relaxed slabs, with the film still strained.", "shortest_distance_across_A": "The shortest distance between an atom of the substrate and one of the film.", "interface_dipole_eV": "How far joining raises the film's levels against the substrate's, from where a common vacuum level puts them."}, "search": ["the learned potential PET-MAD, with D3's dispersion, relaxed 32 placings of 2 pairs of endings, and has a work of separation of 1.71 J/m² for this one", "HfPdSn(100) is made neutral by a partly filled outer plane, and ends, before relaxing and in 2 cells of its face, in Pd, Hf₂Sn₂ at 1.6 Å", "SrZrO₃ ends, before relaxing and in one cell of its face, in ZrO₂, SrO at 2.1 Å"], "other_endings": ["in the same DFT with SrZrO₃ ending in SrO, ZrO₂ at 2.1 Å, which ranks 0.45 J/m² behind: valence offset −3.28 eV, conduction offset +0.99 eV, dipole −2.78 eV and work of separation 1.12 J/m², with a bare ionisation energy of 4.96 eV for SrZrO₃ and O–Hf nearest across (its joined cell's furthest atom, of O, moved 1.54 Å; less sure, for states deep in a bare slab's gap, a rearranged joined cell and the start of a reaction or of mixing)"], "bonding": "shortest distance across 2.07 Å (O–Hf, the film's atom first); contacts within 1.17 times their covalent radii and 0.7 Å of both atoms' shortest: O–Hf 3.8 per nm² at 2.07–2.14 Å, O–Pd 2.5 per nm² at 2.22–2.27 Å, Zr–Pd 3.8 per nm² at 2.72–2.85 Å, Zr–Sn 5.0 per nm² at 3.31–3.66 Å", "structure": {"cell_A": [[0.0, 8.911, 0.0], [-8.911, 0.0, 0.0], [0.0, 0.0, 56.0]], "symbols": "Pd Hf Sn Hf Sn Pd Pd Hf Sn Hf Sn Pd Pd Hf Sn Hf Sn Pd Pd Hf Sn Hf Sn Pd Pd Hf Sn Hf Sn Pd Pd Hf Sn Hf Sn Pd Pd Hf Sn Hf Sn Pd Pd Hf Sn Hf Sn Pd Pd Hf Sn Hf Sn Pd Pd Hf Sn Hf Sn Pd Pd Hf Sn Hf Sn Pd Pd Hf Sn Hf Sn Pd Pd Hf Sn Hf Sn Pd Pd Hf Sn Hf Sn Pd Sr O Zr O O Sr O Zr O O Sr O Zr O O Sr O Zr O O Sr O Zr O O Sr O Zr O O Sr O Zr O O Sr O Zr O O Sr O Zr O O Sr O Zr O O Sr O Zr O O Sr O Zr O O Sr O Zr O O Sr O Zr O O Sr O Zr O O Sr O Zr O O Sr O Zr O O Sr O Zr O O Sr O Zr O O Sr O Zr O O Sr O Zr O O Sr O Zr O O Sr O Zr O O Sr O Zr O O Sr O Zr O O", "substrate_atoms": 84, "positions_from_the_learned_potential_A": [[-2.22, 4.45, 6.86], [-4.47, 4.46, 8.23], [-6.68, 6.5, 8.01], [-8.9, 4.46, 8.24], [-6.68, 2.4, 8.01], [-8.91, 6.68, 9.75], [-8.91, 2.23, 9.75], [-6.68, 2.23, 11.3], [-0.0, 4.46, 11.32], [-2.23, 2.22, 11.3], [-8.91, 0.0, 11.32], [-2.23, 4.46, 12.87], [-6.68, 4.46, 12.87], [-4.46, 4.46, 14.45], [-2.23, 2.23, 14.45], [0.0, 4.46, 14.45], [-6.68, 2.23, 14.45], [0.0, 6.68, 16.02], [0.0, 2.23, 16.02], [-6.68, 2.23, 17.6], [-0.0, 4.46, 17.6], [-6.68, 6.68, 17.6], [-4.46, 4.46, 17.6], [-2.23, 4.46, 19.18], [-6.68, 4.46, 19.18], [-4.46, 4.46, 20.75], [-2.23, 2.23, 20.75], [0.0, 4.46, 20.75], [-2.23, 6.68, 20.75], [-0.0, 6.68, 22.33], [-0.0, 2.23, 22.33], [-2.22, 6.64, 23.92], [-0.01, 4.46, 23.95], [-2.22, 2.23, 23.93], [-0.01, 8.91, 23.88], [-2.22, 4.43, 25.51], [-6.7, 4.5, 25.53], [-0.08, 8.78, 27.2], [-6.77, 6.83, 27.0], [-8.82, 4.68, 27.3], [-6.6, 2.16, 26.98], [-8.84, 2.29, 28.32], [-6.68, 8.91, 6.86], [-0.01, 0.0, 8.23], [-2.23, 2.05, 8.01], [-4.44, 0.0, 8.24], [-2.23, 6.86, 8.01], [-4.46, 2.23, 9.75], [-4.45, 6.68, 9.75], [-2.23, 6.69, 11.3], [-4.46, 0.0, 11.32], [-6.68, 6.68, 11.3], [-4.45, 4.46, 11.32], [-6.68, 8.91, 12.87], [-2.23, 8.91, 12.87], [0.0, 0.0, 14.45], [-6.68, 6.68, 14.45], [-4.46, 0.0, 14.45], [-2.23, 6.68, 14.45], [-4.46, 2.23, 16.02], [-4.46, 6.68, 16.02], [-2.23, 6.68, 17.6], [-4.46, 8.91, 17.6], [-2.23, 2.23, 17.6], [-0.0, 8.91, 17.6], [-6.68, 8.91, 19.18], [-2.23, 8.91, 19.18], [0.0, 0.0, 20.75], [-6.68, 6.68, 20.75], [-4.46, 0.0, 20.75], [-6.68, 2.23, 20.75], [-4.46, 2.23, 22.33], [-4.46, 6.68, 22.33], [-6.69, 2.28, 23.89], [-4.44, 8.91, 23.85], [-6.7, 6.68, 23.89], [-4.45, 4.46, 23.95], [-6.71, 0.03, 25.36], [-2.19, 8.87, 25.46], [-4.55, 4.24, 27.25], [-2.3, 2.24, 27.08], [-4.43, 0.17, 26.84], [-2.17, 6.58, 27.1], [-4.51, 6.97, 28.26], [-2.48, 7.78, 48.89], [-8.73, 6.86, 49.14], [-8.73, 6.88, 47.06], [-0.74, 8.64, 47.0], [-1.6, 5.98, 47.01], [-2.48, 7.77, 44.86], [-8.72, 6.88, 44.91], [-8.72, 6.88, 42.81], [-0.7, 8.66, 42.81], [-1.59, 5.99, 42.81], [-2.48, 7.77, 40.7], [-8.72, 6.88, 40.7], [-8.72, 6.88, 38.58], [-0.7, 8.66, 38.58], [-1.59, 5.99, 38.58], [-2.48, 7.77, 36.47], [-8.72, 6.88, 36.47], [-8.75, 6.88, 34.34], [-1.18, 8.4, 34.47], [-1.4, 5.59, 34.4], [-2.59, 7.73, 32.32], [-8.72, 6.81, 32.25], [-8.75, 6.87, 29.99], [-0.5, 8.69, 29.22], [-1.63, 6.08, 30.61], [-7.83, 0.65, 48.89], [-5.16, 8.65, 49.14], [-5.16, 8.66, 47.06], [-6.09, 1.51, 47.0], [-6.95, 7.76, 47.01], [-7.83, 0.64, 44.86], [-5.16, 8.66, 44.91], [-5.16, 8.66, 42.81], [-6.05, 1.53, 42.81], [-6.94, 7.77, 42.81], [-7.83, 0.64, 40.7], [-5.16, 8.66, 40.7], [-5.16, 8.66, 38.58], [-6.05, 1.53, 38.58], [-6.94, 7.77, 38.58], [-7.83, 0.64, 36.47], [-5.16, 8.66, 36.47], [-5.2, 8.72, 34.39], [-6.14, 1.6, 33.94], [-7.16, 8.15, 34.42], [-7.77, 0.67, 32.27], [-5.08, 8.55, 32.34], [-5.24, 8.68, 30.27], [-5.94, 1.66, 30.65], [-7.07, 7.83, 30.57], [-0.7, 4.21, 48.89], [-6.95, 3.3, 49.14], [-6.95, 3.31, 47.06], [-7.87, 5.08, 47.0], [-8.73, 2.42, 47.01], [-0.7, 4.21, 44.86], [-6.94, 3.31, 44.91], [-6.94, 3.31, 42.81], [-7.83, 5.1, 42.81], [-8.72, 2.42, 42.81], [-0.7, 4.21, 40.7], [-6.94, 3.31, 40.7], [-6.94, 3.31, 38.58], [-7.83, 5.1, 38.58], [-8.72, 2.42, 38.58], [-0.7, 4.21, 36.47], [-6.94, 3.31, 36.47], [-6.9, 3.4, 34.38], [-7.38, 5.36, 34.44], [-8.73, 2.5, 34.32], [-0.69, 4.2, 32.26], [-6.86, 3.88, 32.06], [-6.86, 3.32, 30.09], [-8.16, 5.0, 29.29], [-8.68, 2.43, 30.55], [-6.05, 6.0, 48.89], [-3.38, 5.08, 49.14], [-3.38, 5.09, 47.06], [-4.31, 6.86, 47.0], [-5.17, 4.2, 47.01], [-6.05, 5.99, 44.86], [-3.38, 5.09, 44.91], [-3.38, 5.1, 42.81], [-4.27, 6.88, 42.81], [-5.16, 4.21, 42.81], [-6.05, 5.99, 40.7], [-3.38, 5.1, 40.7], [-3.38, 5.1, 38.58], [-4.27, 6.88, 38.58], [-5.16, 4.21, 38.58], [-6.05, 5.99, 36.47], [-3.38, 5.1, 36.47], [-3.36, 5.04, 34.37], [-4.26, 6.89, 34.41], [-4.97, 3.89, 34.6], [-6.07, 6.2, 32.37], [-3.74, 5.07, 32.29], [-3.34, 5.11, 30.29], [-4.51, 6.73, 30.45], [-5.0, 4.17, 29.24], [-4.27, 2.43, 48.89], [-1.6, 1.52, 49.14], [-1.6, 1.53, 47.06], [-2.52, 3.29, 47.0], [-3.39, 0.63, 47.01], [-4.26, 2.42, 44.86], [-1.59, 1.53, 44.91], [-1.59, 1.53, 42.81], [-2.48, 3.31, 42.81], [-3.38, 0.64, 42.81], [-4.27, 2.42, 40.7], [-1.59, 1.53, 40.7], [-1.59, 1.53, 38.58], [-2.48, 3.31, 38.58], [-3.38, 0.64, 38.58], [-4.27, 2.42, 36.47], [-1.59, 1.53, 36.47], [-1.59, 1.48, 34.35], [-2.41, 3.26, 33.9], [-3.55, 0.93, 34.47], [-4.27, 2.4, 32.42], [-1.37, 1.05, 32.25], [-1.69, 1.51, 30.25], [-2.54, 3.24, 30.72], [-3.3, 0.4, 30.46]], "relaxed_positions_A": [[-2.22, 4.45, 6.86], [-4.47, 4.46, 8.23], [-6.68, 6.5, 8.01], [-8.9, 4.46, 8.24], [-6.68, 2.4, 8.01], [-8.91, 6.68, 9.75], [-8.91, 2.23, 9.75], [-6.68, 2.23, 11.3], [-0.0, 4.46, 11.32], [-2.23, 2.22, 11.3], [-8.91, 0.0, 11.32], [-2.23, 4.46, 12.87], [-6.68, 4.46, 12.87], [-4.46, 4.46, 14.45], [-2.23, 2.23, 14.45], [0.0, 4.46, 14.45], [-6.68, 2.23, 14.45], [0.0, 6.68, 16.02], [0.0, 2.23, 16.02], [-6.68, 2.23, 17.6], [0.0, 4.46, 17.6], [-6.68, 6.68, 17.6], [-4.46, 4.46, 17.6], [-2.23, 4.46, 19.18], [-6.68, 4.46, 19.18], [-4.46, 4.46, 20.75], [-2.23, 2.23, 20.75], [0.0, 4.46, 20.75], [-2.23, 6.68, 20.75], [0.0, 6.68, 22.33], [0.0, 2.23, 22.33], [-2.21, 6.65, 23.91], [0.0, 4.45, 23.96], [-2.22, 2.23, 23.91], [-0.0, 8.91, 23.88], [-2.22, 4.43, 25.5], [-6.68, 4.51, 25.56], [-0.11, 8.83, 27.18], [-6.76, 6.86, 27.04], [-8.79, 4.65, 27.29], [-6.59, 2.14, 27.02], [-8.84, 2.29, 28.34], [-6.68, 8.91, 6.86], [-0.01, 0.0, 8.23], [-2.23, 2.05, 8.01], [-4.44, 0.0, 8.24], [-2.23, 6.86, 8.01], [-4.46, 2.23, 9.75], [-4.45, 6.68, 9.75], [-2.23, 6.69, 11.3], [-4.46, 0.0, 11.32], [-6.68, 6.68, 11.3], [-4.45, 4.46, 11.32], [-6.68, 8.91, 12.87], [-2.23, 8.91, 12.87], [0.0, 0.0, 14.45], [-6.68, 6.68, 14.45], [-4.46, 0.0, 14.45], [-2.23, 6.68, 14.45], [-4.46, 2.23, 16.02], [-4.46, 6.68, 16.02], [-2.23, 6.68, 17.6], [-4.46, 8.91, 17.6], [-2.23, 2.23, 17.6], [0.0, 8.91, 17.6], [-6.68, 8.91, 19.18], [-2.23, 8.91, 19.18], [0.0, 0.0, 20.75], [-6.68, 6.68, 20.75], [-4.46, 0.0, 20.75], [-6.68, 2.23, 20.75], [-4.46, 2.23, 22.33], [-4.46, 6.68, 22.33], [-6.69, 2.29, 23.89], [-4.45, 8.91, 23.85], [-6.7, 6.67, 23.89], [-4.45, 4.47, 23.95], [-6.71, 0.03, 25.37], [-2.19, 8.88, 25.45], [-4.54, 4.27, 27.25], [-2.31, 2.25, 27.1], [-4.43, 0.12, 26.86], [-2.16, 6.57, 27.1], [-4.47, 6.91, 28.3], [-2.5, 7.76, 48.91], [-8.74, 6.85, 49.15], [-8.74, 6.86, 47.08], [-0.76, 8.62, 47.01], [-1.62, 5.96, 47.03], [-2.5, 7.75, 44.88], [-8.74, 6.86, 44.92], [-8.74, 6.86, 42.83], [-0.72, 8.64, 42.83], [-1.61, 5.97, 42.83], [-2.5, 7.75, 40.71], [-8.74, 6.86, 40.71], [-8.74, 6.86, 38.6], [-0.72, 8.64, 38.6], [-1.61, 5.97, 38.6], [-2.5, 7.75, 36.49], [-8.74, 6.86, 36.49], [-8.77, 6.87, 34.34], [-1.2, 8.38, 34.5], [-1.42, 5.57, 34.44], [-2.64, 7.69, 32.28], [-8.74, 6.81, 32.25], [-8.78, 6.86, 29.94], [-0.52, 8.71, 29.24], [-1.64, 6.05, 30.61], [-7.85, 0.63, 48.91], [-5.18, 8.63, 49.15], [-5.18, 8.64, 47.08], [-6.1, 1.49, 47.01], [-6.97, 7.74, 47.03], [-7.84, 0.62, 44.88], [-5.17, 8.64, 44.92], [-5.17, 8.64, 42.83], [-6.06, 1.51, 42.83], [-6.96, 7.75, 42.83], [-7.85, 0.62, 40.71], [-5.17, 8.64, 40.71], [-5.17, 8.64, 38.6], [-6.06, 1.51, 38.6], [-6.96, 7.75, 38.6], [-7.85, 0.62, 36.49], [-5.17, 8.64, 36.49], [-5.22, 8.71, 34.4], [-6.16, 1.59, 33.94], [-7.18, 8.14, 34.46], [-7.79, 0.64, 32.26], [-5.09, 8.56, 32.35], [-5.27, 8.67, 30.26], [-5.97, 1.64, 30.67], [-7.08, 7.78, 30.55], [-0.72, 4.2, 48.91], [-6.96, 3.28, 49.15], [-6.96, 3.29, 47.08], [-7.89, 5.06, 47.01], [-8.75, 2.4, 47.03], [-0.71, 4.19, 44.88], [-6.96, 3.29, 44.92], [-6.96, 3.3, 42.83], [-7.85, 5.08, 42.83], [-8.74, 2.41, 42.83], [-0.72, 4.19, 40.71], [-6.96, 3.3, 40.71], [-6.96, 3.3, 38.6], [-7.85, 5.08, 38.6], [-8.74, 2.41, 38.6], [-0.72, 4.19, 36.49], [-6.96, 3.3, 36.49], [-6.92, 3.39, 34.37], [-7.4, 5.34, 34.46], [-8.73, 2.47, 34.38], [-0.69, 4.2, 32.24], [-6.86, 3.87, 32.1], [-6.87, 3.33, 30.12], [-8.17, 4.95, 29.32], [-8.67, 2.42, 30.61], [-6.06, 5.98, 48.91], [-3.4, 5.07, 49.15], [-3.4, 5.08, 47.08], [-4.32, 6.84, 47.01], [-5.18, 4.18, 47.03], [-6.06, 5.97, 44.88], [-3.39, 5.08, 44.92], [-3.39, 5.08, 42.83], [-4.28, 6.86, 42.83], [-5.17, 4.19, 42.83], [-6.06, 5.97, 40.71], [-3.39, 5.08, 40.71], [-3.39, 5.08, 38.6], [-4.28, 6.86, 38.6], [-5.17, 4.19, 38.6], [-6.06, 5.97, 36.49], [-3.39, 5.08, 36.49], [-3.37, 5.02, 34.37], [-4.27, 6.87, 34.41], [-4.99, 3.87, 34.65], [-6.09, 6.2, 32.37], [-3.78, 5.03, 32.31], [-3.35, 5.07, 30.3], [-4.47, 6.75, 30.52], [-5.02, 4.19, 29.26], [-4.28, 2.41, 48.91], [-1.62, 1.5, 49.15], [-1.61, 1.51, 47.08], [-2.54, 3.28, 47.01], [-3.4, 0.62, 47.03], [-4.28, 2.41, 44.88], [-1.61, 1.51, 44.92], [-1.61, 1.51, 42.83], [-2.5, 3.3, 42.83], [-3.39, 0.62, 42.83], [-4.28, 2.41, 40.71], [-1.61, 1.51, 40.71], [-1.61, 1.51, 38.6], [-2.5, 3.3, 38.6], [-3.39, 0.62, 38.6], [-4.28, 2.41, 36.49], [-1.61, 1.51, 36.49], [-1.61, 1.46, 34.35], [-2.42, 3.24, 33.89], [-3.57, 0.94, 34.53], [-4.28, 2.38, 32.42], [-1.41, 1.0, 32.26], [-1.69, 1.47, 30.26], [-2.54, 3.22, 30.73], [-3.32, 0.38, 30.39]], "largest_force_eV_per_A": 0.012}, "notes_on_the_results": {"warnings": ["Alone, the slab of HfPdSn has states deep in its gap, as a face that isn't fully reconstructed does. Its bare levels, the dipole and the work may therefore be far from a real surface's, and so may the line-up where the crystals hardly bond.", "In the slab of SrZrO₃, the elements' potentials have shifted from the bulk's by amounts that differ by 0.62 eV, and their mean places its edges."]}, "run_times": ["structure search with the learned potential PET-MAD and D3 (209 atoms): 813 s on 16 vCPUs (AMD EPYC).", "r²SCAN+rVV10 potentials and edges of a bulk crystal in our DFT code, 2 runs (3 to 5 atoms): 4 to 12 s each on 16 vCPUs (AMD EPYC, Intel Xeon).", "HSE06 band edges of a bulk crystal in our DFT code, 2 runs (3 to 5 atoms): 7 to 8 s each on 16 vCPUs (AMD EPYC).", "r²SCAN+rVV10 relaxation of a slab in our DFT code, 5 runs (84 to 209 atoms): 92 to 2,846 s each on 16 vCPUs (AMD EPYC).", "r²SCAN+rVV10 single point of a slab in our DFT code, 2 runs (209 atoms): 901 to 990 s each on 60 vCPUs (Intel Xeon).", "r²SCAN+rVV10 single point of a slab in our DFT code, 3 runs (84 to 125 atoms): 124 to 275 s each on 16 vCPUs (AMD EPYC, Intel Xeon)."]}